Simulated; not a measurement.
{"formula": "Fr3PaSe4", "space_group": "Cmmm", "property": "electric field gradients and quadrupole couplings", "method": {"name": "r²SCAN+rVV10", "program": "dft", "known_error": "In our tests on 74 crystals, 83 quadrupole couplings of various elements lay typically 10% from the measured ones, and within 25% four times in five, though small ones can be far off."}, "notes": ["The gradients are for atoms at rest. Vzz is the tensor's principal value of largest size. A site's number counts its element's sites in the structure's order. The gradients are calculated with harder PAW data than usual, which can change the gradients at elements other than Pa by about a tenth.", "Spin–orbit coupling is left out, which can move the gradients at and beside Pa. In our tests it moved some heavy elements' by next to nothing, and Bi's in Bi₂Se₃ by over half.", "The remaining notes are on the crystal's structure and ground state.", "Nearly all the compounds of Fr from which the hull is built are copies of like elements' compounds, so a missing competing phase is likelier than usual.", "Few compounds of Pa have been made, so a missing competing phase is likelier than usual.", "The gap in r²SCAN+rVV10 is typically 20 to 30% too narrow, by our tests.", "With spin–orbit coupling a gap in r²SCAN+rVV10 is usually too narrow, so it needn't be nearer the real one than the gap without."], "structure": {"cell": {"a": 10.163, "b": 14.333, "c": 4.441}, "sites": [["Fr", "2a", 0, 0, 0], ["Fr", "4f", 0.25, 0.25, 0.5], ["Pa", "2b", 0.5, 0, 0], ["Se", "4h", 0.3143, 0, 0.5], ["Se", "4i", 0, 0.3143, 0]], "relaxed_in": "r²SCAN+rVV10", "starting_structure": "a guess, made by putting other elements into another crystal's structure, with its cell estimated from like compounds, by learned potentials and a fit to DFT's volumes"}, "values": {"sites": {"Fr1": {"Vzz_1e21_V_per_m2": -24.6, "asymmetry": 0.0}, "Fr2": {"Vzz_1e21_V_per_m2": -34.7, "asymmetry": 0.53}, "Pa": {"Vzz_1e21_V_per_m2": -32.8, "asymmetry": 0.77, "Vzz_axis": "along b (towards a neighbouring Se)"}, "Se1": {"Vzz_1e21_V_per_m2": -9.59, "asymmetry": 0.02}, "Se2": {"Vzz_1e21_V_per_m2": -2.83, "asymmetry": 0.04}}}, "ground_state": {"method": "r²SCAN+rVV10", "program": "dft", "energy_above_hull_meV_per_atom": 0, "magnetic_order": "none"}, "run_times": {"this_property": ["r²SCAN+rVV10 single point with electric field gradients (8 atoms, 120 k-points, 800 eV cutoff): 20 s on 16 vCPUs (AMD EPYC)."]}}